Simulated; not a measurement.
{"series": "Defects on a site of F in fluorite-type CaF2, at the charge +1", "what_changes": "the guest", "about": "These values are gathered from the members' own records, and the series may have further members that aren't given here. A pair of members is compared in the methods that have both. The methods disagree on it if two put it in opposite orders, each by more than any stated margin, and it's otherwise too close to tell if one is within that margin. Signs are counted likewise. A percentage is null where the mean size is within the margin. Agreement between methods doesn't show that they're right.", "quantities": [{"quantity": "the relaxation volume with the Fermi level tied to the conduction band's edge, in Å³", "methods_and_checks": ["Plane-wave PAW DFT, from supercells' stresses, with each method on its own lattice. Against measurements, and as a share of their mean size, HSE06 missed the volumes of 12 dopants in Si, Ge, GaAs and diamond by 20% on average, the pressure shifts of 16 levels in Si, Ge, GaAs and InP by 19%, and the traceless dipoles of 6 defects in Si and diamond by 26%, with every clear sign right. Most of those levels' shifts are largely the band's own. No other host was checked, and so no oxide or nitride."], "members": [{"member": "O on a site of F", "note": "The search had doubts of its own about this state, such as a rearranged host or a poor fit to a point charge.", "HSE06": 19.9, "DD-r²SCAN": 18.3, "r²SCAN": 18.0}, {"member": "a vacancy of F", "HSE06": 12.7, "DD-r²SCAN": 12.1, "r²SCAN": 11.3}], "agreement": {"margin": 0.7, "all methods": {"on_each_member's_sign": {"agree": 2, "disagree": 0}, "on_each_pair's_order": {"agree": 1, "disagree": 0}}, "DD-r²SCAN against HSE06": {"on_each_member's_sign": {"agree": 2, "disagree": 0}, "on_each_pair's_order": {"agree": 1, "disagree": 0}, "mean_difference": -1.1, "mean_absolute_difference_as_percent_of_the_mean_size": 6.7, "mean_absolute_difference_in_changes_between_members_as_percent_of_their_mean_size": 13.9}, "r²SCAN against HSE06": {"on_each_member's_sign": {"agree": 2, "disagree": 0}, "on_each_pair's_order": {"agree": 1, "disagree": 0}, "mean_difference": -1.65, "mean_absolute_difference_as_percent_of_the_mean_size": 10.1, "mean_absolute_difference_in_changes_between_members_as_percent_of_their_mean_size": 6.9}}}]}